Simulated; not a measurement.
{"film": "amorphous Sn–Zn oxide (Sn:Zn = 2:1)", "defect": "an oxygen vacancy", "series": "Oxygen vacancies in amorphous Sn–Zn oxide (Sn:Zn = 2:1), from site to site", "method": "Plane-wave PAW DFT in our DFT code, at the one k-point (¼, ¼, ¼) and at the film's own fixed lattice. r²SCAN found the structures, with the middle of a smooth cutoff at 330 eV in the searches and then at 540 eV. HSE06, DD-PBE0 and HISS are single points at those structures, at 510 eV. DD-PBE0 has 1/ε∞ = 0.261 of exact exchange, by the film's calculated ε∞, and HISS is a double range-separated hybrid. An even number of electrons was relaxed without spin, and then tested for a lower magnetic state in r²SCAN, but in the hybrids only at saddles with a narrow gap. \"HSE06, relaxed\" is no single point, but has each structure converged again in HSE06. At each charge DFT relaxed starting structures about the site, and for a full shell that stayed there a learned potential proposed more. The lowest form at the site was taken, which needn't be the lowest in the cell. Where hops were searched, it then settled, step by step, into any lower minimum that it reaches with its electrons kept, either over less than 0.2 eV or, if that minimum is no hop away, by a way no higher than its lowest hop. Values are for the settled form unless they say otherwise. A vacancy lies at that O site of the perfect film which is left over when all O are matched to those by the least movement, so it can move while trapped electrons stay on some of the same metals. An ionised one often settles at another site, and its main level then includes that move. Annealing, which wasn't done, would let an ionised one find lower sites and the glass close up further about it, and so raise its levels. Where no other start held two electrons, some moved metals or an O by 1 to 3 Å to make room for them, and how fast such a form arises is unknown. A hop moves an O or H by over 1.5 Å to another site, or changes what an H is bonded to. It keeps any trapped electrons at every minimum and saddle on its way, and in r²SCAN has a barrier back of at least 0.15 eV. Its barrier is r²SCAN's highest saddle over the start, with no zero-point energy or correction for images. Where it has several, those within 0.1 eV of that one were tested too, and some lower ones, as where its prefactor is large. Its rate adds the waiting time over any of them that lengthens the wait by a quarter or more in some method. An untested one may still be the slowest. A rate is along that one way, and counts no time in any minimum but the start. A hop's end may fall further. A single hop may be undone, so these aren't the activation energies of diffusion. Climbing-image nudged elastic bands (NEBs) ran towards the likeliest neighbouring minima. A saddle was sought at each hump, and any that converged was relaxed down both sides, until saddles, or NEBs with no hump, joined the two ends, or a few rounds had run. The lowest hops found are given, with each sort of end in turn. Rates are from harmonic transition-state theory with quantum modes and no thermal expansion, times Skodje and Truhlar's tunnelling factor for a parabolic barrier. A prefactor is one saddle's rate divided by exp(−barrier/kT), so it includes the zero-point energy, which the barrier leaves out. Every method's rate has r²SCAN's prefactor, in which any other mode within 15 cm⁻¹ of zero counts as 15. The modes are the whole cell's, at the lower cutoff. Structures and charges are r²SCAN's. A metal counts as bonded to O and to H within 2.6 and 2.35 Å for Sn and 2.5 and 2.25 Å for Zn. A bond to O is broken or made if it passes that by 0.15 Å on both sides. Coordinates are in Å from the O, the vacant site, the H or the middle of two H.", "film's_making": "The film is modelled by 6 cubic and periodic cells of 152 atoms, with no surface and no hydrogen of their own. They're fully oxidised (Sn at +4, Zn at +2), so no cation dopes them, and they have no carriers. A learned potential cooled each from a melt, at 30 K/ps from 1,900 to 700 K, at no pressure. Its cations began mixed at random, and cells so small can't show whether they would separate. r²SCAN relaxed the cells to zero pressure, though a cube keeps a shear stress, mostly of 1 to 2 GPa, and aged them: it put a vacancy (neutral, and +2) or a proton at each O, or a hydride beside each metal atom, relaxed, undid that and relaxed again, and kept forms that were over 0.04 eV lower with no O–O or metal–metal bond. A wider search can still find lower ones. A sputtered or ALD film isn't made so, and its structure may differ.", "known_errors": "A random sample of defects was repeated, across some tens of amorphous oxides of In or Sn with various other cations. At the same structures, 55 r²SCAN barriers differed in VASP by 0.04 eV (root mean square; 5% of their mean). Against the RPA at the same structures, 227 barriers differed by 14% of their mean in r²SCAN, 8% in HSE06, 7% in DD-PBE0 and 18% in HISS (root mean squares). On average r²SCAN's were 7% lower, and HISS's 7% higher. The following tests are of the same methods in amorphous In–Ga–Zn oxides, and not in this film. At 34 sites r²SCAN's search was repeated with twice the effort and another seed. Of their 50 lowest barriers, 37 stayed within 0.05 eV. The rest moved by a median of 24%, and three several-fold, mostly as the defect began in another form. At the full cutoff and with opposite finite differences, 12 hops' r²SCAN prefactors moved by 0.08 of a decade (root mean square; 20%), but the harmonic approximation itself wasn't tested. Converged again in cells eight times as large, in r²SCAN at the lower cutoff, 61 barriers moved by 0.10 eV (root mean square; 12% of their mean), and most where the defect rearranges the film widely. Nine more had saddles whose filled level lay over r²SCAN's conduction edge or within 0.3 eV of it, and at least four of those ionised. Even with their electrons kept at the defect, the nine fell by 25% on average (17% in HSE06 at those structures), and two by over 75%. ", "lab_check": "Nothing that this method gives for defects in this film has been checked against measurements. Against six measured amorphous oxides with Sn or Mg, HSE06's gaps were on average 31% too narrow, and HISS's and DD-PBE0's 12 and 15% off (root mean squares). What follows is of the same method in oxides of In, Ga and Zn alone. We found no measured barrier or rate that is known to be this defect's, so these values are unchecked. Models of films' anneals and transistors' drift that were built on like calculations have missed their tests against measurements.", "cell": {"atoms": "Sn38 Zn19 O95", "side_Å": 12.38, "film's_density_g/cm³": 6.33}, "site": "cell 6, site 85 (Sn3Zn), an O that was chosen at random, apart from its cell's others", "charges": [{"charge": "+2", "start": {"vacant_O_site_in_the_perfect_film,_which_isn't_the_chosen_one": {"its_metals_(and_how_many_O_each_has)": "Zn at 1.98 Å (4 O), Sn at 2.10 Å (6 O), Sn at 2.18 Å (6 O), Sn at 2.49 Å (7 O)", "Bader_charge_e": -1.3, "electron's_potential_energy_over_the_mean_at_O_eV": 0.18}}, "search": "23 relaxations at neighbouring places, 51 NEBs and 52 saddles", "hops": [{"hop": "the vacancy moves", "saddles_on_the_way": 2, "film's_change": {"furthest_move": "O by 2.67 Å", "move_over_0.5_Å": "9 O, 3 Zn and 1 Sn", "bonds_broken": "7 Sn–O and 7 Zn–O", "bonds_made": "6 Sn–O and 7 Zn–O"}, "saddle": {"its_unstable_mode_moves_most": "O", "moving_O's_metals": "Sn at 2.03 Å (6 O), Zn at 2.09 Å (4 O), Zn at 2.13 Å (5 O)", "atoms_within_3.5_Å_of_the_moving_O_xyz": "O 0.00 0.00 0.00; Sn -1.84 0.39 0.77; Zn 0.75 -0.23 -1.94; Zn 1.19 -0.10 1.77; O 1.72 -1.59 -1.01; O -0.93 -0.34 2.50; Sn 0.44 -2.66 0.07; O -0.78 2.35 1.13; Sn 0.76 2.82 -0.17; O -2.56 1.02 -1.08; O -0.98 -0.45 -2.97; O 3.03 0.33 1.18; O -1.39 -2.89 -0.64; O 1.90 -2.14 1.63; O -0.14 2.76 -1.93; O -2.98 -1.32 1.14", "imaginary_wavenumber_cm⁻¹": 132}, "end": {"metals_about_the_emptied_site": "Sn2Zn"}, "end_over_the_start_eV": {"r²SCAN": 0.08, "HSE06": 0.17, "DD-PBE0": 0.18, "HISS": 0.28, "HSE06, relaxed": 0.16}, "barrier_eV": {"r²SCAN": 0.99, "HSE06": 1.05, "DD-PBE0": 1.06, "HISS": 1.2, "HSE06, relaxed": 1.03}, "barrier's_range_across_methods": {"eV": 0.21, "percent_of_their_mean": 19}, "zero-point_change_eV": 0.01, "rates": {"100 °C": {"prefactor_THz": 1.7, "log10_of_the_rate_per_second": {"r²SCAN": -1.1, "HSE06": -1.9, "DD-PBE0": -2.0, "HISS": -3.9, "HSE06, relaxed": -1.7}, "range_in_decades": 2.8}, "250 °C": {"prefactor_THz": 1.8, "log10_of_the_rate_per_second": {"r²SCAN": 2.7, "HSE06": 2.2, "DD-PBE0": 2.1, "HISS": 0.7, "HSE06, relaxed": 2.3}, "range_in_decades": 2.0}, "400 °C": {"prefactor_THz": 1.9, "log10_of_the_rate_per_second": {"r²SCAN": 4.9, "HSE06": 4.4, "DD-PBE0": 4.4, "HISS": 3.3, "HSE06, relaxed": 4.6}, "range_in_decades": 1.6}}}, {"hop": "the vacancy moves", "saddles_on_the_way": 2, "film's_change": {"furthest_move": "O by 2.13 Å", "move_over_0.5_Å": "8 O, 2 Zn and 1 Sn", "bonds_broken": "9 Sn–O and 3 Zn–O", "bonds_made": "6 Sn–O and 4 Zn–O"}, "saddle": {"its_unstable_mode_moves_most": "O", "moving_O's_metals": "Sn at 1.97 Å (5 O), Sn at 1.99 Å (5 O), Zn at 2.16 Å (5 O)", "atoms_within_3.5_Å_of_the_moving_O_xyz": "O 0.00 0.00 0.00; Sn -0.45 0.34 -1.89; Sn -0.93 0.17 1.75; Zn -0.01 -2.16 0.03; O -0.14 -1.68 2.00; O -1.34 -1.50 -1.68; O -0.66 2.23 1.26; O -0.34 2.32 -1.47; O 1.90 -2.12 -0.28; Sn 0.90 2.78 0.05; O 1.31 -0.16 -2.72; O 2.41 1.71 0.66; O -2.87 0.59 1.68; Zn 2.87 -0.92 -1.74", "imaginary_wavenumber_cm⁻¹": 94}, "end": {"metals_about_the_emptied_site": "Sn3"}, "end_over_the_start_eV": {"r²SCAN": 0.57, "HSE06": 0.61, "DD-PBE0": 0.61, "HISS": 0.65, "HSE06, relaxed": 0.59}, "barrier_eV": {"r²SCAN": 1.08, "HSE06": 1.01, "DD-PBE0": 1.0, "HISS": 0.97, "HSE06, relaxed": 0.99}, "barrier's_range_across_methods": {"eV": 0.11, "percent_of_their_mean": 11}, "zero-point_change_eV": 0.03, "rates": {"100 °C": {"prefactor_THz": 0.73, "log10_of_the_rate_per_second": {"r²SCAN": -2.7, "HSE06": -1.8, "DD-PBE0": -1.7, "HISS": -1.2, "HSE06, relaxed": -1.6}, "range_in_decades": 1.5}, "250 °C": {"prefactor_THz": 0.93, "log10_of_the_rate_per_second": {"r²SCAN": 1.6, "HSE06": 2.2, "DD-PBE0": 2.3, "HISS": 2.6, "HSE06, relaxed": 2.4}, "range_in_decades": 1.1}, "400 °C": {"prefactor_THz": 1.0, "log10_of_the_rate_per_second": {"r²SCAN": 3.9, "HSE06": 4.5, "DD-PBE0": 4.5, "HISS": 4.8, "HSE06, relaxed": 4.6}, "range_in_decades": 0.8}}}, {"hop": "the vacancy moves", "saddles_on_the_way": 3, "at_the_highest": "a rearrangement on the way", "film's_change": {"furthest_move": "O by 3.85 Å", "move_over_0.5_Å": "6 O, 4 Zn and 1 Sn", "bonds_broken": "8 Sn–O and 7 Zn–O", "bonds_made": "8 Sn–O and 6 Zn–O"}, "saddle": {"its_unstable_mode_moves_most": "Zn", "moving_O's_metals": "Zn at 1.99 Å (4 O), Sn at 2.06 Å (6 O), Sn at 2.21 Å (6 O), Zn at 2.40 Å (5 O)", "atoms_within_3.5_Å_of_the_moving_O_xyz": "O 0.00 0.00 0.00; Zn 0.69 -0.97 -1.60; Sn 0.58 1.97 0.04; Sn -1.94 -0.26 1.03; Zn 1.05 -1.06 1.88; O -1.02 1.67 1.48; O 1.39 -2.12 -0.10; O -0.71 -1.86 1.66; O -0.36 2.19 -1.72; O -2.73 0.20 -0.79; O 2.32 1.59 -0.94; O -1.13 -1.29 -2.60; Sn -1.73 0.96 -2.48; O 1.56 2.14 1.82", "imaginary_wavenumber_cm⁻¹": 57}, "end": {"metals_about_the_emptied_site": "SnZn3"}, "end_over_the_start_eV": {"r²SCAN": 1.14, "HSE06": 1.29, "DD-PBE0": 1.3, "HISS": 1.51, "HSE06, relaxed": 1.23}, "barrier_eV": {"r²SCAN": 1.3, "HSE06": 1.41, "DD-PBE0": 1.43, "HISS": 1.63, "HSE06, relaxed": 1.36}, "barrier's_range_across_methods": {"eV": 0.33, "percent_of_their_mean": 23}, "zero-point_change_eV": -0.01, "other_saddles_that_slow_it": [{"over_r²SCAN's_highest_eV": {"r²SCAN": 0.0, "HSE06": -0.01, "DD-PBE0": -0.02, "HISS": -0.03}, "imaginary_wavenumber_cm⁻¹": 48, "zero-point_change_eV": -0.01, "prefactor_THz": {"100 °C": 32.0, "250 °C": 33.0, "400 °C": 33.0}}], "rates": {"100 °C": {"prefactor_THz": 24.0, "log10_of_the_rate_per_second": {"r²SCAN": -4.4, "HSE06": -5.9, "DD-PBE0": -6.0, "HISS": -8.8, "HSE06, relaxed": -5.1}, "range_in_decades": 4.4}, "250 °C": {"prefactor_THz": 24.0, "log10_of_the_rate_per_second": {"r²SCAN": 0.6, "HSE06": -0.4, "DD-PBE0": -0.5, "HISS": -2.5, "HSE06, relaxed": 0.1}, "range_in_decades": 3.1}, "400 °C": {"prefactor_THz": 24.0, "log10_of_the_rate_per_second": {"r²SCAN": 3.4, "HSE06": 2.6, "DD-PBE0": 2.5, "HISS": 1.0, "HSE06, relaxed": 3.0}, "range_in_decades": 2.4}}, "notes": ["Its rates count the other saddle given too, while the barrier and the prefactor beside them are those of r²SCAN's highest alone. A height over it is from single points at both saddles, as the search left them, with spin tested only at a narrow gap. Relaxed HSE06 takes HSE06's."]}]}, {"charge": "0", "start": {"vacant_O_site_in_the_perfect_film": {"its_metals_(and_how_many_O_each_has)": "Sn at 2.14 Å (6 O), Zn at 2.16 Å (4 O), Sn at 2.28 Å (6 O), Sn at 2.49 Å (6 O)", "Bader_charge_e": -1.36, "electron's_potential_energy_over_the_mean_at_O_eV": -0.15}, "trapped_electrons": {"of_the_highest_filled_level": "Sn with 5 O has 20% (and gains 0.75 e)"}}, "search": "14 relaxations at neighbouring places, 10 NEBs and 10 saddles", "ionising": "It can give electrons to the conduction band. In r²SCAN the lowest such way found has its top 0.25 eV over the start. That is only an upper bound, and has no rate, since the band lies well over its true edge at this k-point.", "hops": "None with a converged saddle and its electrons trapped all the way was found within about 3.5 eV, which doesn't show that there is none.", "notes": ["The search went on past any minimum in which its electrons stayed on the same two metals, or in the same lone pair of a Sn, Sb or Ge, and counted that as its own site."]}], "note_on_the_runs": "A run of rough relaxations has up to four, with the time of all and the steps of the longest.", "run_times": ["rough r²SCAN relaxations of a search, in our DFT code, 12 runs (151 atoms): 131 to 1,688 s each on 4 vCPUs (AMD EPYC, AMD EPYC 9755, Intel Xeon).", "rough r²SCAN bands, with their saddles and descents, in our DFT code, 61 runs (151 atoms): 217 to 6,595 s each on 4 vCPUs (AMD EPYC, AMD EPYC 9755, Intel Xeon).", "r²SCAN saddle search and single point, in our DFT code, 5 runs (151 atoms): 176 to 334 s each on 8 vCPUs (AMD EPYC, Intel Xeon).", "single points in HSE06, DD-PBE0, HISS, with the search for lower states, in our DFT code, 6 runs (151 atoms): 42 to 67 s each on one H100.", "HSE06 saddle search and single point, in our DFT code, 3 runs (151 atoms): 30 to 68 s each on one H100.", "r²SCAN relaxation and single point, in our DFT code, 3 runs (151 atoms): 135 to 192 s each on 8 vCPUs (AMD EPYC).", "HSE06 relaxation and single point, in our DFT code, 3 runs (151 atoms): 30 to 46 s each on one H100.", "the whole cell's rough r²SCAN force constants, by finite differences, in our DFT code, 5 runs (151 atoms): 141 to 177 s each on one H100.", "single points in r²SCAN, HSE06, DD-PBE0, HISS, with the search for lower states, in our DFT code, 2 runs (151 atoms): 36 to 45 s each on one H100."]}